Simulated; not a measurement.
{"series": "Thermal ALD from Co(Me-amd)2 and SiHCl3 and then H2", "what_changes": "the film or its face", "about": "These values are gathered from the members' own records, and the series may have further members that aren't given here. A pair of members is compared in the methods that have both. The methods disagree on it if two put it in opposite orders, each by more than any stated margin, and it's otherwise too close to tell if one is within that margin. Signs are counted likewise. A percentage is null where the mean size is within the margin. Agreement between methods doesn't show that they're right.", "quantities": [{"quantity": "the lowest temperature at which the precursor by itself goes on depositing its metal, or a carbide, nitride, oxide or phosphide of it, in K", "methods_and_checks": ["Our own mean-field simulations of thermal ALD on one face of the film, every 25 °C from 50 to 650 °C, with rate constants from plane-wave DFT: rev-vdW-DF2's structures and vibrations, and each functional's single points. Doses are 10 Pa of the precursor for 2 s and 100 Pa of each co-reactant for 10 s. optB88-vdW is close kin to rev-vdW-DF2, and RPBE has no dispersion, which can give a molecule a false barrier to landing. The model has only the film's own surface and buries free carbon only where a quantity says so, so it can miss the decomposition that ends a real window. It assumes that by-products never return, so that an uphill cycle can run, that a dose of Si or B limits itself, and that just one layer of a compound film can react in a cycle, and mixes freely. It also assumes that H and a co-reactant's own species don't crowd the precursor's, though in DFT's layers they do. Many windows rest on that, so a note gives rev-vdW-DF2's value with shared crowding where it differs. Each cycle has its own list of steps, whose choice can change a carbon-bearing precursor's growth hundreds of times, and decide whether there is any. A full layer can jam, since a step's products need their whole size in it, which can give a false lack of growth. Growth can be very sensitive to those sizes: making one residue 7% smaller cut one cycle's a hundredfold, and giving fragments that differ only in H their own sizes, in place of one, moved some onsets by over 200 K, in several functionals alike. Growth counts as the film's where it's near its composition, the precursor doesn't go on depositing with its residues, and no one foreign solid stays favoured, with over one atom a nm² of its foreign elements on the face, through all the doses (in unlimited growth, the precursor's) of the last cycle, or of most of the last ones where they swing. One usually is after some dose, so a real film may be impure. Growth doesn't count as self-limited where a longer dose of the precursor, or of a co-reactant with Al or Zn, was found to raise the deposit steeply, to several layers. All four functionals put every checked deposition from a halide, a carbonyl or RuO4 too far uphill, by about half of its enthalpy's mean size, so a lack of growth, or etching, may be false even where they agree. This model missed our pass mark against published processes (70% of each outcome right, and temperatures within 50 K, better than guessing their median and 75% in order). So did an earlier version, whose cases guided its changes. It ran at its own doses, on flat faces, and is fitted to no case, but wasn't built blind to any. Growth counted, self-limited or not, at any temperature that the paper tried, unless one foreign solid stayed favoured. The figures are rev-vdW-DF2's. Its new cases are too few for a pass. Of 6 processes that grew the metal, it grew it in 3, but all of those are just old cases with one more dose. In 6 that grew an oxide or a nitride, it grew no metal, but nothing else either. For 7 precursors, its temperatures of decomposition were a mean 219 K from the published ones (42% of the absolute temperature; +162 K with its sign), or 120 K (23%; +40 K) if their carbon can become graphite, against 85 K for guessing their median. Many of the published ones are only upper bounds, and one is disputed. On the old cases, which are no test of the changes, it grew the metal in 19 of the 24 that did (RPBE in 4, and rev-vdW-DF2 in 2 if every adsorbate crowds every other), and wrongly in 3 of the 11 that didn't. It was off by 78 K (16%; +58 K) in 18 lowest reported temperatures of growth, against 47 K for guessing, and by 267 K (50%; +255 K) in 8 of decomposition, or 126 K (24%; +37 K) with graphite, against 86 K. Temperatures outside 50 to 650 °C count as those ends, and without graphite 9 of the 15 precursors didn't decompose below 650 °C. Most of the processes that grew the metal burn the ligands of Ru, Rh or Ir, and none confirms the model's growth from a chloride, or of a silicide or an aluminide. The model also missed our pass mark on published processes for Co, Cu, Ni, Pt, W and four nitrides, with no silicide or aluminide among them. They were listed beforehand, but the model was then changed after runs on closely related cycles, and a few weren't calculated. In rev-vdW-DF2 it grew the metal in 13 of 15 that did (7 if every adsorbate crowds every other, and 4 in RPBE), though two of those were only a Cu precursor's own decomposition. The count stayed at 13 until more of nitrogen's steps were added, which made it 14, but that came after these results had been seen, so the gain is no test. It grew the metal in just 2 of 12 more that had been set aside as poorer tests. It grew a conducting nitride in 2 of 10 that did, and only from 450 °C. Of 28 that gave an oxide, another nitride or nothing, it wrongly grew the conductor in 11 (4 with that crowding), and nothing in 14. With O₂ or O₃ as the only co-reactant, all 12 processes of Co, Cu, Ni and W really gave oxides, but it gave the metal in 7. It was off by a mean 122 K (23% of the absolute temperature; +89 K with its sign) in 11 lowest reported temperatures of growth, most of all on the nitrides, against 79 K for guessing their median. In 11 temperatures of decomposition, many only bounds and none on Cu or Ni, it was off by 264 K (51%; +264 K), or 135 K (26%; +84 K) with graphite, against 66 K. Those figures count as 650 °C the 2 that didn't grow below that, and the 7 that didn't decompose (1 with graphite)."], "members": [{"member": "CoSi(100)", "note": "Perhaps lower in rev-vdW-DF2, optB88-vdW and RPBE. With shared crowding, 348 K. Any metal from the precursor by itself grows at this compound face's rates, though it would soon cover the face, so such growth may be false. As the precursor lands, a ligand already lets go of much of its hold on the metal, so its binding includes that, and its first barriers aren't those of the whole molecule. Whether a search finds such a form is partly chance, and can make similar precursors' binding differ by over 2 eV. The precursor's carbon has no sink in the model's main runs, so any that stays shuts the face, and limits the growth by assumption. A lack of deposition by the precursor alone, or a window's upper end, is therefore no sign that it's stable. In the other limit, if its carbon can also become graphite with no barrier, which may be too easy, the precursor alone first goes on depositing at 50 °C in rev-vdW-DF2. Only bare C atoms and chains become graphite, so any other fragments can jam the face, and delay that by over 100 K. Each functional takes free Co(Me-amd)2 at its own lowest spin, with 1 unpaired electron in rev-vdW-DF2, but 3 in r²SCAN+rVV10. On the face they all began from rev-vdW-DF2's spin, so one that favours another may bind it too weakly, by up to several tenths of an eV.", "rev-vdW-DF2": 323.0, "r²SCAN+rVV10": 423.0, "optB88-vdW": 323.0, "RPBE": 323.0}, {"member": "CoSi₂(110)", "note": "No temperature can be given in rev-vdW-DF2, r²SCAN+rVV10, optB88-vdW and RPBE. The precursor's carbon has no sink in the model's main runs, so any that stays shuts the face, and limits the growth by assumption. A lack of deposition by the precursor alone, or a window's upper end, is therefore no sign that it's stable. In the other limit, if its carbon can also become graphite with no barrier, which may be too easy, the precursor alone first goes on depositing at 350 °C in rev-vdW-DF2. Only bare C atoms and chains become graphite, so any other fragments can jam the face, and delay that by over 100 K. Each functional takes free Co(Me-amd)2 at its own lowest spin, with 1 unpaired electron in rev-vdW-DF2, but 3 in r²SCAN+rVV10. On the face they all began from rev-vdW-DF2's spin, so one that favours another may bind it too weakly, by up to several tenths of an eV."}, {"member": "CoSi₂(111)", "note": "With shared crowding, 573 K. Any metal from the precursor by itself grows at this compound face's rates, though it would soon cover the face, so such growth may be false. As the precursor lands, a ligand already lets go of much of its hold on the metal, so its binding includes that, and its first barriers aren't those of the whole molecule. Whether a search finds such a form is partly chance, and can make similar precursors' binding differ by over 2 eV. The precursor's carbon has no sink in the model's main runs, so any that stays shuts the face, and limits the growth by assumption. A lack of deposition by the precursor alone, or a window's upper end, is therefore no sign that it's stable. In the other limit, if its carbon can also become graphite with no barrier, which may be too easy, the precursor alone first goes on depositing at 250 °C in rev-vdW-DF2. Only bare C atoms and chains become graphite, so any other fragments can jam the face, and delay that by over 100 K. Each functional takes free Co(Me-amd)2 at its own lowest spin, with 1 unpaired electron in rev-vdW-DF2, but 3 in r²SCAN+rVV10. On the face they all began from rev-vdW-DF2's spin, so one that favours another may bind it too weakly, by up to several tenths of an eV.", "rev-vdW-DF2": 523.0, "r²SCAN+rVV10": 448.0, "optB88-vdW": 548.0, "RPBE": 748.0}], "agreement": {"margin": 25.0, "all methods but RPBE": {"on_each_member's_sign": {"agree": 2, "disagree": 0}, "on_each_pair's_order": {"agree": 0, "disagree": 0, "too_close_to_tell": 1}}, "all methods": {"on_each_member's_sign": {"agree": 2, "disagree": 0}, "on_each_pair's_order": {"agree": 0, "disagree": 0, "too_close_to_tell": 1}}, "r²SCAN+rVV10 against rev-vdW-DF2": {"on_each_member's_sign": {"agree": 2, "disagree": 0}, "on_each_pair's_order": {"agree": 0, "disagree": 0, "too_close_to_tell": 1}, "mean_difference": 12.5, "mean_absolute_difference_as_percent_of_the_mean_size": 20.7, "mean_absolute_difference_in_changes_between_members_as_percent_of_their_mean_size": 87.5}, "optB88-vdW against rev-vdW-DF2": {"on_each_member's_sign": {"agree": 2, "disagree": 0}, "on_each_pair's_order": {"agree": 1, "disagree": 0}, "mean_difference": 12.5, "mean_absolute_difference_as_percent_of_the_mean_size": 3.0, "mean_absolute_difference_in_changes_between_members_as_percent_of_their_mean_size": 12.5}, "RPBE against rev-vdW-DF2": {"on_each_member's_sign": {"agree": 2, "disagree": 0}, "on_each_pair's_order": {"agree": 1, "disagree": 0}, "mean_difference": 112.0, "mean_absolute_difference_as_percent_of_the_mean_size": 26.6, "mean_absolute_difference_in_changes_between_members_as_percent_of_their_mean_size": 112.5}}}, {"quantity": "the lowest temperature at which one dose of the precursor by itself leaves a C atom a nm² in broken ligands, in K", "methods_and_checks": ["Our own mean-field simulations of thermal ALD on one face of the film, every 25 °C from 50 to 650 °C, with rate constants from plane-wave DFT: rev-vdW-DF2's structures and vibrations, and each functional's single points. Doses are 10 Pa of the precursor for 2 s and 100 Pa of each co-reactant for 10 s. optB88-vdW is close kin to rev-vdW-DF2, and RPBE has no dispersion, which can give a molecule a false barrier to landing. The model has only the film's own surface and buries free carbon only where a quantity says so, so it can miss the decomposition that ends a real window. It assumes that by-products never return, so that an uphill cycle can run, that a dose of Si or B limits itself, and that just one layer of a compound film can react in a cycle, and mixes freely. It also assumes that H and a co-reactant's own species don't crowd the precursor's, though in DFT's layers they do. Many windows rest on that, so a note gives rev-vdW-DF2's value with shared crowding where it differs. Each cycle has its own list of steps, whose choice can change a carbon-bearing precursor's growth hundreds of times, and decide whether there is any. A full layer can jam, since a step's products need their whole size in it, which can give a false lack of growth. Growth can be very sensitive to those sizes: making one residue 7% smaller cut one cycle's a hundredfold, and giving fragments that differ only in H their own sizes, in place of one, moved some onsets by over 200 K, in several functionals alike. Growth counts as the film's where it's near its composition, the precursor doesn't go on depositing with its residues, and no one foreign solid stays favoured, with over one atom a nm² of its foreign elements on the face, through all the doses (in unlimited growth, the precursor's) of the last cycle, or of most of the last ones where they swing. One usually is after some dose, so a real film may be impure. Growth doesn't count as self-limited where a longer dose of the precursor, or of a co-reactant with Al or Zn, was found to raise the deposit steeply, to several layers. All four functionals put every checked deposition from a halide, a carbonyl or RuO4 too far uphill, by about half of its enthalpy's mean size, so a lack of growth, or etching, may be false even where they agree. This model missed our pass mark against published processes (70% of each outcome right, and temperatures within 50 K, better than guessing their median and 75% in order). So did an earlier version, whose cases guided its changes. It ran at its own doses, on flat faces, and is fitted to no case, but wasn't built blind to any. Growth counted, self-limited or not, at any temperature that the paper tried, unless one foreign solid stayed favoured. The figures are rev-vdW-DF2's. Its new cases are too few for a pass. Of 6 processes that grew the metal, it grew it in 3, but all of those are just old cases with one more dose. In 6 that grew an oxide or a nitride, it grew no metal, but nothing else either. For 7 precursors, its temperatures of decomposition were a mean 219 K from the published ones (42% of the absolute temperature; +162 K with its sign), or 120 K (23%; +40 K) if their carbon can become graphite, against 85 K for guessing their median. Many of the published ones are only upper bounds, and one is disputed. On the old cases, which are no test of the changes, it grew the metal in 19 of the 24 that did (RPBE in 4, and rev-vdW-DF2 in 2 if every adsorbate crowds every other), and wrongly in 3 of the 11 that didn't. It was off by 78 K (16%; +58 K) in 18 lowest reported temperatures of growth, against 47 K for guessing, and by 267 K (50%; +255 K) in 8 of decomposition, or 126 K (24%; +37 K) with graphite, against 86 K. Temperatures outside 50 to 650 °C count as those ends, and without graphite 9 of the 15 precursors didn't decompose below 650 °C. Most of the processes that grew the metal burn the ligands of Ru, Rh or Ir, and none confirms the model's growth from a chloride, or of a silicide or an aluminide. The model also missed our pass mark on published processes for Co, Cu, Ni, Pt, W and four nitrides, with no silicide or aluminide among them. They were listed beforehand, but the model was then changed after runs on closely related cycles, and a few weren't calculated. In rev-vdW-DF2 it grew the metal in 13 of 15 that did (7 if every adsorbate crowds every other, and 4 in RPBE), though two of those were only a Cu precursor's own decomposition. The count stayed at 13 until more of nitrogen's steps were added, which made it 14, but that came after these results had been seen, so the gain is no test. It grew the metal in just 2 of 12 more that had been set aside as poorer tests. It grew a conducting nitride in 2 of 10 that did, and only from 450 °C. Of 28 that gave an oxide, another nitride or nothing, it wrongly grew the conductor in 11 (4 with that crowding), and nothing in 14. With O₂ or O₃ as the only co-reactant, all 12 processes of Co, Cu, Ni and W really gave oxides, but it gave the metal in 7. It was off by a mean 122 K (23% of the absolute temperature; +89 K with its sign) in 11 lowest reported temperatures of growth, most of all on the nitrides, against 79 K for guessing their median. In 11 temperatures of decomposition, many only bounds and none on Cu or Ni, it was off by 264 K (51%; +264 K), or 135 K (26%; +84 K) with graphite, against 66 K. Those figures count as 650 °C the 2 that didn't grow below that, and the 7 that didn't decompose (1 with graphite)."], "members": [{"member": "CoSi(100)", "note": "Perhaps lower in rev-vdW-DF2, r²SCAN+rVV10 and optB88-vdW. Any metal from the precursor by itself grows at this compound face's rates, though it would soon cover the face, so such growth may be false. As the precursor lands, a ligand already lets go of much of its hold on the metal, so its binding includes that, and its first barriers aren't those of the whole molecule. Whether a search finds such a form is partly chance, and can make similar precursors' binding differ by over 2 eV. The precursor's carbon has no sink in the model's main runs, so any that stays shuts the face, and limits the growth by assumption. A lack of deposition by the precursor alone, or a window's upper end, is therefore no sign that it's stable. In the other limit, if its carbon can also become graphite with no barrier, which may be too easy, the precursor alone first goes on depositing at 50 °C in rev-vdW-DF2. Only bare C atoms and chains become graphite, so any other fragments can jam the face, and delay that by over 100 K. Each functional takes free Co(Me-amd)2 at its own lowest spin, with 1 unpaired electron in rev-vdW-DF2, but 3 in r²SCAN+rVV10. On the face they all began from rev-vdW-DF2's spin, so one that favours another may bind it too weakly, by up to several tenths of an eV.", "rev-vdW-DF2": 323.0, "r²SCAN+rVV10": 323.0, "optB88-vdW": 323.0, "RPBE": 348.0}, {"member": "CoSi₂(110)", "note": "None up to 923 K in RPBE. Perhaps lower in rev-vdW-DF2, r²SCAN+rVV10 and optB88-vdW. The precursor's carbon has no sink in the model's main runs, so any that stays shuts the face, and limits the growth by assumption. A lack of deposition by the precursor alone, or a window's upper end, is therefore no sign that it's stable. In the other limit, if its carbon can also become graphite with no barrier, which may be too easy, the precursor alone first goes on depositing at 350 °C in rev-vdW-DF2. Only bare C atoms and chains become graphite, so any other fragments can jam the face, and delay that by over 100 K. Each functional takes free Co(Me-amd)2 at its own lowest spin, with 1 unpaired electron in rev-vdW-DF2, but 3 in r²SCAN+rVV10. On the face they all began from rev-vdW-DF2's spin, so one that favours another may bind it too weakly, by up to several tenths of an eV.", "rev-vdW-DF2": 323.0, "r²SCAN+rVV10": 323.0, "optB88-vdW": 323.0}, {"member": "CoSi₂(111)", "note": "Perhaps lower in rev-vdW-DF2, r²SCAN+rVV10, optB88-vdW and RPBE. With shared crowding, 398 K. Any metal from the precursor by itself grows at this compound face's rates, though it would soon cover the face, so such growth may be false. As the precursor lands, a ligand already lets go of much of its hold on the metal, so its binding includes that, and its first barriers aren't those of the whole molecule. Whether a search finds such a form is partly chance, and can make similar precursors' binding differ by over 2 eV. The precursor's carbon has no sink in the model's main runs, so any that stays shuts the face, and limits the growth by assumption. A lack of deposition by the precursor alone, or a window's upper end, is therefore no sign that it's stable. In the other limit, if its carbon can also become graphite with no barrier, which may be too easy, the precursor alone first goes on depositing at 250 °C in rev-vdW-DF2. Only bare C atoms and chains become graphite, so any other fragments can jam the face, and delay that by over 100 K. Each functional takes free Co(Me-amd)2 at its own lowest spin, with 1 unpaired electron in rev-vdW-DF2, but 3 in r²SCAN+rVV10. On the face they all began from rev-vdW-DF2's spin, so one that favours another may bind it too weakly, by up to several tenths of an eV.", "rev-vdW-DF2": 323.0, "r²SCAN+rVV10": 323.0, "optB88-vdW": 323.0, "RPBE": 323.0}], "agreement": {"margin": 25.0, "all methods but RPBE": {"on_each_member's_sign": {"agree": 3, "disagree": 0}, "on_each_pair's_order": {"agree": 0, "disagree": 0, "too_close_to_tell": 3}}, "all methods": {"on_each_member's_sign": {"agree": 3, "disagree": 0}, "on_each_pair's_order": {"agree": 0, "disagree": 0, "too_close_to_tell": 3}}, "r²SCAN+rVV10 against rev-vdW-DF2": {"on_each_member's_sign": {"agree": 3, "disagree": 0}, "on_each_pair's_order": {"agree": 0, "disagree": 0, "too_close_to_tell": 3}, "mean_difference": 0.0, "mean_absolute_difference_as_percent_of_the_mean_size": 0.0, "mean_absolute_difference_in_changes_between_members_as_percent_of_their_mean_size": null}, "optB88-vdW against rev-vdW-DF2": {"on_each_member's_sign": {"agree": 3, "disagree": 0}, "on_each_pair's_order": {"agree": 0, "disagree": 0, "too_close_to_tell": 3}, "mean_difference": 0.0, "mean_absolute_difference_as_percent_of_the_mean_size": 0.0, "mean_absolute_difference_in_changes_between_members_as_percent_of_their_mean_size": null}, "RPBE against rev-vdW-DF2": {"on_each_member's_sign": {"agree": 2, "disagree": 0}, "on_each_pair's_order": {"agree": 0, "disagree": 0, "too_close_to_tell": 1}, "mean_difference": 12.5, "mean_absolute_difference_as_percent_of_the_mean_size": 3.9, "mean_absolute_difference_in_changes_between_members_as_percent_of_their_mean_size": null}}}, {"quantity": "the lowest temperature at which the precursor by itself goes on depositing if its carbon can also become graphite with no barrier, in K", "methods_and_checks": ["Our own mean-field simulations of thermal ALD on one face of the film, every 25 °C from 50 to 650 °C, with rate constants from plane-wave DFT: rev-vdW-DF2's structures and vibrations, and each functional's single points. Doses are 10 Pa of the precursor for 2 s and 100 Pa of each co-reactant for 10 s. optB88-vdW is close kin to rev-vdW-DF2, and RPBE has no dispersion, which can give a molecule a false barrier to landing. The model has only the film's own surface and buries free carbon only where a quantity says so, so it can miss the decomposition that ends a real window. It assumes that by-products never return, so that an uphill cycle can run, that a dose of Si or B limits itself, and that just one layer of a compound film can react in a cycle, and mixes freely. It also assumes that H and a co-reactant's own species don't crowd the precursor's, though in DFT's layers they do. Many windows rest on that, so a note gives rev-vdW-DF2's value with shared crowding where it differs. Each cycle has its own list of steps, whose choice can change a carbon-bearing precursor's growth hundreds of times, and decide whether there is any. A full layer can jam, since a step's products need their whole size in it, which can give a false lack of growth. Growth can be very sensitive to those sizes: making one residue 7% smaller cut one cycle's a hundredfold, and giving fragments that differ only in H their own sizes, in place of one, moved some onsets by over 200 K, in several functionals alike. Growth counts as the film's where it's near its composition, the precursor doesn't go on depositing with its residues, and no one foreign solid stays favoured, with over one atom a nm² of its foreign elements on the face, through all the doses (in unlimited growth, the precursor's) of the last cycle, or of most of the last ones where they swing. One usually is after some dose, so a real film may be impure. Growth doesn't count as self-limited where a longer dose of the precursor, or of a co-reactant with Al or Zn, was found to raise the deposit steeply, to several layers. All four functionals put every checked deposition from a halide, a carbonyl or RuO4 too far uphill, by about half of its enthalpy's mean size, so a lack of growth, or etching, may be false even where they agree. This model missed our pass mark against published processes (70% of each outcome right, and temperatures within 50 K, better than guessing their median and 75% in order). So did an earlier version, whose cases guided its changes. It ran at its own doses, on flat faces, and is fitted to no case, but wasn't built blind to any. Growth counted, self-limited or not, at any temperature that the paper tried, unless one foreign solid stayed favoured. The figures are rev-vdW-DF2's. Its new cases are too few for a pass. Of 6 processes that grew the metal, it grew it in 3, but all of those are just old cases with one more dose. In 6 that grew an oxide or a nitride, it grew no metal, but nothing else either. For 7 precursors, its temperatures of decomposition were a mean 219 K from the published ones (42% of the absolute temperature; +162 K with its sign), or 120 K (23%; +40 K) if their carbon can become graphite, against 85 K for guessing their median. Many of the published ones are only upper bounds, and one is disputed. On the old cases, which are no test of the changes, it grew the metal in 19 of the 24 that did (RPBE in 4, and rev-vdW-DF2 in 2 if every adsorbate crowds every other), and wrongly in 3 of the 11 that didn't. It was off by 78 K (16%; +58 K) in 18 lowest reported temperatures of growth, against 47 K for guessing, and by 267 K (50%; +255 K) in 8 of decomposition, or 126 K (24%; +37 K) with graphite, against 86 K. Temperatures outside 50 to 650 °C count as those ends, and without graphite 9 of the 15 precursors didn't decompose below 650 °C. Most of the processes that grew the metal burn the ligands of Ru, Rh or Ir, and none confirms the model's growth from a chloride, or of a silicide or an aluminide. The model also missed our pass mark on published processes for Co, Cu, Ni, Pt, W and four nitrides, with no silicide or aluminide among them. They were listed beforehand, but the model was then changed after runs on closely related cycles, and a few weren't calculated. In rev-vdW-DF2 it grew the metal in 13 of 15 that did (7 if every adsorbate crowds every other, and 4 in RPBE), though two of those were only a Cu precursor's own decomposition. The count stayed at 13 until more of nitrogen's steps were added, which made it 14, but that came after these results had been seen, so the gain is no test. It grew the metal in just 2 of 12 more that had been set aside as poorer tests. It grew a conducting nitride in 2 of 10 that did, and only from 450 °C. Of 28 that gave an oxide, another nitride or nothing, it wrongly grew the conductor in 11 (4 with that crowding), and nothing in 14. With O₂ or O₃ as the only co-reactant, all 12 processes of Co, Cu, Ni and W really gave oxides, but it gave the metal in 7. It was off by a mean 122 K (23% of the absolute temperature; +89 K with its sign) in 11 lowest reported temperatures of growth, most of all on the nitrides, against 79 K for guessing their median. In 11 temperatures of decomposition, many only bounds and none on Cu or Ni, it was off by 264 K (51%; +264 K), or 135 K (26%; +84 K) with graphite, against 66 K. Those figures count as 650 °C the 2 that didn't grow below that, and the 7 that didn't decompose (1 with graphite)."], "members": [{"member": "CoSi(100)", "note": "Perhaps lower in rev-vdW-DF2, optB88-vdW and RPBE. With shared crowding, 348 K. Any metal from the precursor by itself grows at this compound face's rates, though it would soon cover the face, so such growth may be false. As the precursor lands, a ligand already lets go of much of its hold on the metal, so its binding includes that, and its first barriers aren't those of the whole molecule. Whether a search finds such a form is partly chance, and can make similar precursors' binding differ by over 2 eV. The precursor's carbon has no sink in the model's main runs, so any that stays shuts the face, and limits the growth by assumption. A lack of deposition by the precursor alone, or a window's upper end, is therefore no sign that it's stable. In the other limit, if its carbon can also become graphite with no barrier, which may be too easy, the precursor alone first goes on depositing at 50 °C in rev-vdW-DF2. Only bare C atoms and chains become graphite, so any other fragments can jam the face, and delay that by over 100 K. Each functional takes free Co(Me-amd)2 at its own lowest spin, with 1 unpaired electron in rev-vdW-DF2, but 3 in r²SCAN+rVV10. On the face they all began from rev-vdW-DF2's spin, so one that favours another may bind it too weakly, by up to several tenths of an eV.", "rev-vdW-DF2": 323.0, "r²SCAN+rVV10": 423.0, "optB88-vdW": 323.0, "RPBE": 323.0}, {"member": "CoSi₂(110)", "note": "No temperature can be given in RPBE. With shared crowding, none. The precursor's carbon has no sink in the model's main runs, so any that stays shuts the face, and limits the growth by assumption. A lack of deposition by the precursor alone, or a window's upper end, is therefore no sign that it's stable. In the other limit, if its carbon can also become graphite with no barrier, which may be too easy, the precursor alone first goes on depositing at 350 °C in rev-vdW-DF2. Only bare C atoms and chains become graphite, so any other fragments can jam the face, and delay that by over 100 K. Each functional takes free Co(Me-amd)2 at its own lowest spin, with 1 unpaired electron in rev-vdW-DF2, but 3 in r²SCAN+rVV10. On the face they all began from rev-vdW-DF2's spin, so one that favours another may bind it too weakly, by up to several tenths of an eV.", "rev-vdW-DF2": 623.0, "r²SCAN+rVV10": 698.0, "optB88-vdW": 598.0}, {"member": "CoSi₂(111)", "note": "With shared crowding, 573 K. Any metal from the precursor by itself grows at this compound face's rates, though it would soon cover the face, so such growth may be false. As the precursor lands, a ligand already lets go of much of its hold on the metal, so its binding includes that, and its first barriers aren't those of the whole molecule. Whether a search finds such a form is partly chance, and can make similar precursors' binding differ by over 2 eV. The precursor's carbon has no sink in the model's main runs, so any that stays shuts the face, and limits the growth by assumption. A lack of deposition by the precursor alone, or a window's upper end, is therefore no sign that it's stable. In the other limit, if its carbon can also become graphite with no barrier, which may be too easy, the precursor alone first goes on depositing at 250 °C in rev-vdW-DF2. Only bare C atoms and chains become graphite, so any other fragments can jam the face, and delay that by over 100 K. Each functional takes free Co(Me-amd)2 at its own lowest spin, with 1 unpaired electron in rev-vdW-DF2, but 3 in r²SCAN+rVV10. On the face they all began from rev-vdW-DF2's spin, so one that favours another may bind it too weakly, by up to several tenths of an eV.", "rev-vdW-DF2": 523.0, "r²SCAN+rVV10": 448.0, "optB88-vdW": 548.0, "RPBE": 748.0}], "agreement": {"margin": 25.0, "all methods but RPBE": {"on_each_member's_sign": {"agree": 3, "disagree": 0}, "on_each_pair's_order": {"agree": 2, "disagree": 0, "too_close_to_tell": 1}}, "all methods": {"on_each_member's_sign": {"agree": 3, "disagree": 0}, "on_each_pair's_order": {"agree": 2, "disagree": 0, "too_close_to_tell": 1}}, "r²SCAN+rVV10 against rev-vdW-DF2": {"on_each_member's_sign": {"agree": 3, "disagree": 0}, "on_each_pair's_order": {"agree": 2, "disagree": 0, "too_close_to_tell": 1}, "mean_difference": 33.3, "mean_absolute_difference_as_percent_of_the_mean_size": 17.0, "mean_absolute_difference_in_changes_between_members_as_percent_of_their_mean_size": 58.3}, "optB88-vdW against rev-vdW-DF2": {"on_each_member's_sign": {"agree": 3, "disagree": 0}, "on_each_pair's_order": {"agree": 3, "disagree": 0}, "mean_difference": 0.0, "mean_absolute_difference_as_percent_of_the_mean_size": 3.4, "mean_absolute_difference_in_changes_between_members_as_percent_of_their_mean_size": 16.7}, "RPBE against rev-vdW-DF2": {"on_each_member's_sign": {"agree": 2, "disagree": 0}, "on_each_pair's_order": {"agree": 1, "disagree": 0}, "mean_difference": 112.0, "mean_absolute_difference_as_percent_of_the_mean_size": 26.6, "mean_absolute_difference_in_changes_between_members_as_percent_of_their_mean_size": 112.5}}}, {"quantity": "the width of the film's window of self-limited growth up to 400 °C, in K (25 for each temperature in it)", "methods_and_checks": ["Our own mean-field simulations of thermal ALD on one face of the film, every 25 °C from 50 to 650 °C, with rate constants from plane-wave DFT: rev-vdW-DF2's structures and vibrations, and each functional's single points. Doses are 10 Pa of the precursor for 2 s and 100 Pa of each co-reactant for 10 s. optB88-vdW is close kin to rev-vdW-DF2, and RPBE has no dispersion, which can give a molecule a false barrier to landing. The model has only the film's own surface and buries free carbon only where a quantity says so, so it can miss the decomposition that ends a real window. It assumes that by-products never return, so that an uphill cycle can run, that a dose of Si or B limits itself, and that just one layer of a compound film can react in a cycle, and mixes freely. It also assumes that H and a co-reactant's own species don't crowd the precursor's, though in DFT's layers they do. Many windows rest on that, so a note gives rev-vdW-DF2's value with shared crowding where it differs. Each cycle has its own list of steps, whose choice can change a carbon-bearing precursor's growth hundreds of times, and decide whether there is any. A full layer can jam, since a step's products need their whole size in it, which can give a false lack of growth. Growth can be very sensitive to those sizes: making one residue 7% smaller cut one cycle's a hundredfold, and giving fragments that differ only in H their own sizes, in place of one, moved some onsets by over 200 K, in several functionals alike. Growth counts as the film's where it's near its composition, the precursor doesn't go on depositing with its residues, and no one foreign solid stays favoured, with over one atom a nm² of its foreign elements on the face, through all the doses (in unlimited growth, the precursor's) of the last cycle, or of most of the last ones where they swing. One usually is after some dose, so a real film may be impure. Growth doesn't count as self-limited where a longer dose of the precursor, or of a co-reactant with Al or Zn, was found to raise the deposit steeply, to several layers. All four functionals put every checked deposition from a halide, a carbonyl or RuO4 too far uphill, by about half of its enthalpy's mean size, so a lack of growth, or etching, may be false even where they agree. This model missed our pass mark against published processes (70% of each outcome right, and temperatures within 50 K, better than guessing their median and 75% in order). So did an earlier version, whose cases guided its changes. It ran at its own doses, on flat faces, and is fitted to no case, but wasn't built blind to any. Growth counted, self-limited or not, at any temperature that the paper tried, unless one foreign solid stayed favoured. The figures are rev-vdW-DF2's. Its new cases are too few for a pass. Of 6 processes that grew the metal, it grew it in 3, but all of those are just old cases with one more dose. In 6 that grew an oxide or a nitride, it grew no metal, but nothing else either. For 7 precursors, its temperatures of decomposition were a mean 219 K from the published ones (42% of the absolute temperature; +162 K with its sign), or 120 K (23%; +40 K) if their carbon can become graphite, against 85 K for guessing their median. Many of the published ones are only upper bounds, and one is disputed. On the old cases, which are no test of the changes, it grew the metal in 19 of the 24 that did (RPBE in 4, and rev-vdW-DF2 in 2 if every adsorbate crowds every other), and wrongly in 3 of the 11 that didn't. It was off by 78 K (16%; +58 K) in 18 lowest reported temperatures of growth, against 47 K for guessing, and by 267 K (50%; +255 K) in 8 of decomposition, or 126 K (24%; +37 K) with graphite, against 86 K. Temperatures outside 50 to 650 °C count as those ends, and without graphite 9 of the 15 precursors didn't decompose below 650 °C. Most of the processes that grew the metal burn the ligands of Ru, Rh or Ir, and none confirms the model's growth from a chloride, or of a silicide or an aluminide. The model also missed our pass mark on published processes for Co, Cu, Ni, Pt, W and four nitrides, with no silicide or aluminide among them. They were listed beforehand, but the model was then changed after runs on closely related cycles, and a few weren't calculated. In rev-vdW-DF2 it grew the metal in 13 of 15 that did (7 if every adsorbate crowds every other, and 4 in RPBE), though two of those were only a Cu precursor's own decomposition. The count stayed at 13 until more of nitrogen's steps were added, which made it 14, but that came after these results had been seen, so the gain is no test. It grew the metal in just 2 of 12 more that had been set aside as poorer tests. It grew a conducting nitride in 2 of 10 that did, and only from 450 °C. Of 28 that gave an oxide, another nitride or nothing, it wrongly grew the conductor in 11 (4 with that crowding), and nothing in 14. With O₂ or O₃ as the only co-reactant, all 12 processes of Co, Cu, Ni and W really gave oxides, but it gave the metal in 7. It was off by a mean 122 K (23% of the absolute temperature; +89 K with its sign) in 11 lowest reported temperatures of growth, most of all on the nitrides, against 79 K for guessing their median. In 11 temperatures of decomposition, many only bounds and none on Cu or Ni, it was off by 264 K (51%; +264 K), or 135 K (26%; +84 K) with graphite, against 66 K. Those figures count as 650 °C the 2 that didn't grow below that, and the 7 that didn't decompose (1 with graphite)."], "members": [{"member": "CoSi(100)", "note": "Any metal from the precursor by itself grows at this compound face's rates, though it would soon cover the face, so such growth may be false. As the precursor lands, a ligand already lets go of much of its hold on the metal, so its binding includes that, and its first barriers aren't those of the whole molecule. Whether a search finds such a form is partly chance, and can make similar precursors' binding differ by over 2 eV. The precursor's carbon has no sink in the model's main runs, so any that stays shuts the face, and limits the growth by assumption. A lack of deposition by the precursor alone, or a window's upper end, is therefore no sign that it's stable. In the other limit, if its carbon can also become graphite with no barrier, which may be too easy, the precursor alone first goes on depositing at 50 °C in rev-vdW-DF2. Only bare C atoms and chains become graphite, so any other fragments can jam the face, and delay that by over 100 K. Each functional takes free Co(Me-amd)2 at its own lowest spin, with 1 unpaired electron in rev-vdW-DF2, but 3 in r²SCAN+rVV10. On the face they all began from rev-vdW-DF2's spin, so one that favours another may bind it too weakly, by up to several tenths of an eV.", "rev-vdW-DF2": 0.0, "r²SCAN+rVV10": 0.0, "optB88-vdW": 0.0, "RPBE": 0.0}, {"member": "CoSi₂(110)", "note": "The precursor's carbon has no sink in the model's main runs, so any that stays shuts the face, and limits the growth by assumption. A lack of deposition by the precursor alone, or a window's upper end, is therefore no sign that it's stable. In the other limit, if its carbon can also become graphite with no barrier, which may be too easy, the precursor alone first goes on depositing at 350 °C in rev-vdW-DF2. Only bare C atoms and chains become graphite, so any other fragments can jam the face, and delay that by over 100 K. Each functional takes free Co(Me-amd)2 at its own lowest spin, with 1 unpaired electron in rev-vdW-DF2, but 3 in r²SCAN+rVV10. On the face they all began from rev-vdW-DF2's spin, so one that favours another may bind it too weakly, by up to several tenths of an eV. Up to 400 °C the film is etched as CoCl2 in only some functionals (400 °C in RPBE), so that may be their error.", "rev-vdW-DF2": 0.0, "r²SCAN+rVV10": 0.0, "optB88-vdW": 0.0, "RPBE": 0.0}, {"member": "CoSi₂(111)", "note": "Any metal from the precursor by itself grows at this compound face's rates, though it would soon cover the face, so such growth may be false. As the precursor lands, a ligand already lets go of much of its hold on the metal, so its binding includes that, and its first barriers aren't those of the whole molecule. Whether a search finds such a form is partly chance, and can make similar precursors' binding differ by over 2 eV. The precursor's carbon has no sink in the model's main runs, so any that stays shuts the face, and limits the growth by assumption. A lack of deposition by the precursor alone, or a window's upper end, is therefore no sign that it's stable. In the other limit, if its carbon can also become graphite with no barrier, which may be too easy, the precursor alone first goes on depositing at 250 °C in rev-vdW-DF2. Only bare C atoms and chains become graphite, so any other fragments can jam the face, and delay that by over 100 K. Each functional takes free Co(Me-amd)2 at its own lowest spin, with 1 unpaired electron in rev-vdW-DF2, but 3 in r²SCAN+rVV10. On the face they all began from rev-vdW-DF2's spin, so one that favours another may bind it too weakly, by up to several tenths of an eV. Near or below the simulated amounts of Cl*, DFT's layers rebuild the face or react, so their saturation is unsure, and a real face may go on reacting.", "rev-vdW-DF2": 0.0, "r²SCAN+rVV10": 0.0, "optB88-vdW": 0.0, "RPBE": 0.0}], "agreement": {"margin": 25.0, "all methods but RPBE": {"on_each_member's_sign": {"agree": 0, "disagree": 0, "too_close_to_tell": 3}, "on_each_pair's_order": {"agree": 0, "disagree": 0, "too_close_to_tell": 3}}, "all methods": {"on_each_member's_sign": {"agree": 0, "disagree": 0, "too_close_to_tell": 3}, "on_each_pair's_order": {"agree": 0, "disagree": 0, "too_close_to_tell": 3}}, "r²SCAN+rVV10 against rev-vdW-DF2": {"on_each_member's_sign": {"agree": 0, "disagree": 0, "too_close_to_tell": 3}, "on_each_pair's_order": {"agree": 0, "disagree": 0, "too_close_to_tell": 3}, "mean_difference": 0.0, "mean_absolute_difference_as_percent_of_the_mean_size": null, "mean_absolute_difference_in_changes_between_members_as_percent_of_their_mean_size": null}, "optB88-vdW against rev-vdW-DF2": {"on_each_member's_sign": {"agree": 0, "disagree": 0, "too_close_to_tell": 3}, "on_each_pair's_order": {"agree": 0, "disagree": 0, "too_close_to_tell": 3}, "mean_difference": 0.0, "mean_absolute_difference_as_percent_of_the_mean_size": null, "mean_absolute_difference_in_changes_between_members_as_percent_of_their_mean_size": null}, "RPBE against rev-vdW-DF2": {"on_each_member's_sign": {"agree": 0, "disagree": 0, "too_close_to_tell": 3}, "on_each_pair's_order": {"agree": 0, "disagree": 0, "too_close_to_tell": 3}, "mean_difference": 0.0, "mean_absolute_difference_as_percent_of_the_mean_size": null, "mean_absolute_difference_in_changes_between_members_as_percent_of_their_mean_size": null}}}]}